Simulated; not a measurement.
{"series": "Sb clusters on bare GaAs(110)", "what_changes": "the number of atoms", "about": "These values are gathered from the members' own records, and the series may have further members that aren't given here. A pair of members is compared in the methods that have both. The methods disagree on it if two put it in opposite orders, each by more than any stated margin, and it's otherwise too close to tell if one is within that margin. Signs are counted likewise. A percentage is null where the mean size is within the margin. Agreement between methods doesn't show that they're right.", "quantities": [{"quantity": "heaped less flat, for the whole cluster (positive if flat is lower), in eV", "methods_and_checks": ["Slab DFT in our DFT code, on the lowest flat and heaped clusters that a search with learned potentials and DFT found. Each semilocal method relaxed those, and any hybrid's or VASP's values are single points. A positive binding is a gain. One that breaks or much stretches a bond of the slab counts as reacted, and is used only where no other was found, or where most clusters react. A cluster is heaped if an atom sits on top of others, or stands over 1.2 Å above one and clearly further from the slab, so an upright one counts. Any other is called flat, and can be tilted, puckered or even three-dimensional. Either may be a saddle. This method missed our own marks against measurements. In r²SCAN+rVV10, dimers' binding on metals had a median error of 47% (0.09 eV; always guessing the measured median gives 34%), too strong in 6 of 14, with the right sign in 10 of 11 changes over 0.1 eV. Lone atoms' binding, nearly all on metals, had a median error of 26% (0.53 eV; always guessing the measured median gives 15%), too strong in 21 of 26, with the right sign in 48 of 62 changes over 0.1 eV. Whether the flat cluster of six is the lower gave the observed wetting in 50 of 59 pairs, and wrongly said 'wets' in 9 and 'does not wet' in 0, while guessing that metals alone are wetted gets 50. No nitride, silica or passivated face was among these. The search can miss a form's lowest cluster, and the slab, its mesh or a sheet's cell can be too small. A search of twice the effort from another seed, on 25 random pairs whose surface mostly stays intact, ended over 0.1 eV lower for 8 of 129 structures and as much higher for 1 (by at most 1.2 eV, or 11% of that one's binding against free atoms). It found 6 forms that the first hadn't, and missed 3. With a denser mesh (and a metal one layer thicker) or a wider sheet, the binding per atom of 12 clusters of four against free atoms moved by at most 0.09 eV (2%). Heaped less flat moved by at most 0.11 eV (10% of its mean size), but for one case whose new search missed the lowest heap, by 2.0 eV."], "members": [{"member": "2 atoms", "r²SCAN+rVV10": 1.06, "PBEsol": 1.06, "rev-vdW-DF2": 0.94, "HSE06+D3(BJ)": 1.25}, {"member": "3 atoms", "r²SCAN+rVV10": 0.71, "PBEsol": 0.69, "rev-vdW-DF2": 0.62}, {"member": "4 atoms", "r²SCAN+rVV10": 0.75, "PBEsol": 0.63, "rev-vdW-DF2": 0.65, "HSE06+D3(BJ)": 0.8}, {"member": "5 atoms", "note": "Its flat form's atoms differ in height by 0.9 Å, so that form isn't a level layer.", "r²SCAN+rVV10": -0.12, "PBEsol": -0.2, "rev-vdW-DF2": -0.19}, {"member": "6 atoms", "r²SCAN+rVV10": -0.5, "PBEsol": -0.45, "rev-vdW-DF2": -0.41, "HSE06+D3(BJ)": -0.5}], "agreement": {"margin": 0.05, "all methods": {"on_each_member's_sign": {"agree": 5, "disagree": 0}, "on_each_pair's_order": {"agree": 9, "disagree": 0, "too_close_to_tell": 1}}, "PBEsol against r²SCAN+rVV10": {"on_each_member's_sign": {"agree": 5, "disagree": 0}, "on_each_pair's_order": {"agree": 9, "disagree": 0, "too_close_to_tell": 1}, "mean_difference": -0.034, "mean_absolute_difference_as_percent_of_the_mean_size": 8.6, "mean_absolute_difference_in_changes_between_members_as_percent_of_their_mean_size": 10.5}, "rev-vdW-DF2 against r²SCAN+rVV10": {"on_each_member's_sign": {"agree": 5, "disagree": 0}, "on_each_pair's_order": {"agree": 9, "disagree": 0, "too_close_to_tell": 1}, "mean_difference": -0.058, "mean_absolute_difference_as_percent_of_the_mean_size": 15.0, "mean_absolute_difference_in_changes_between_members_as_percent_of_their_mean_size": 11.3}, "HSE06+D3(BJ) against r²SCAN+rVV10": {"on_each_member's_sign": {"agree": 3, "disagree": 0}, "on_each_pair's_order": {"agree": 3, "disagree": 0}, "mean_difference": 0.08, "mean_absolute_difference_as_percent_of_the_mean_size": 10.4, "mean_absolute_difference_in_changes_between_members_as_percent_of_their_mean_size": 12.2}}}, {"quantity": "binding of the last atom, against a lone adatom, in eV", "methods_and_checks": ["Slab DFT in our DFT code, on the lowest flat and heaped clusters that a search with learned potentials and DFT found. Each semilocal method relaxed those, and any hybrid's or VASP's values are single points. A positive binding is a gain. One that breaks or much stretches a bond of the slab counts as reacted, and is used only where no other was found, or where most clusters react. A cluster is heaped if an atom sits on top of others, or stands over 1.2 Å above one and clearly further from the slab, so an upright one counts. Any other is called flat, and can be tilted, puckered or even three-dimensional. Either may be a saddle. This method missed our own marks against measurements. In r²SCAN+rVV10, dimers' binding on metals had a median error of 47% (0.09 eV; always guessing the measured median gives 34%), too strong in 6 of 14, with the right sign in 10 of 11 changes over 0.1 eV. Lone atoms' binding, nearly all on metals, had a median error of 26% (0.53 eV; always guessing the measured median gives 15%), too strong in 21 of 26, with the right sign in 48 of 62 changes over 0.1 eV. Whether the flat cluster of six is the lower gave the observed wetting in 50 of 59 pairs, and wrongly said 'wets' in 9 and 'does not wet' in 0, while guessing that metals alone are wetted gets 50. No nitride, silica or passivated face was among these. The search can miss a form's lowest cluster, and the slab, its mesh or a sheet's cell can be too small. A search of twice the effort from another seed, on 25 random pairs whose surface mostly stays intact, ended over 0.1 eV lower for 8 of 129 structures and as much higher for 1 (by at most 1.2 eV, or 11% of that one's binding against free atoms). It found 6 forms that the first hadn't, and missed 3. With a denser mesh (and a metal one layer thicker) or a wider sheet, the binding per atom of 12 clusters of four against free atoms moved by at most 0.09 eV (2%). Heaped less flat moved by at most 0.11 eV (10% of its mean size), but for one case whose new search missed the lowest heap, by 2.0 eV."], "members": [{"member": "2 atoms", "r²SCAN+rVV10": 0.86, "PBEsol": 0.87, "rev-vdW-DF2": 0.79, "HSE06+D3(BJ)": 0.91}, {"member": "3 atoms", "r²SCAN+rVV10": 1.01, "PBEsol": 0.79, "rev-vdW-DF2": 0.77}, {"member": "4 atoms", "r²SCAN+rVV10": 1.74, "PBEsol": 1.74, "rev-vdW-DF2": 1.73}, {"member": "5 atoms", "note": "Its flat form's atoms differ in height by 0.9 Å, so that form isn't a level layer.", "r²SCAN+rVV10": 0.6, "PBEsol": 0.54, "rev-vdW-DF2": 0.5}, {"member": "6 atoms", "r²SCAN+rVV10": 1.54, "PBEsol": 1.42, "rev-vdW-DF2": 1.34}], "agreement": {"margin": 0.05, "all methods": {"on_each_member's_sign": {"agree": 5, "disagree": 0}, "on_each_pair's_order": {"agree": 9, "disagree": 1}}, "PBEsol against r²SCAN+rVV10": {"on_each_member's_sign": {"agree": 5, "disagree": 0}, "on_each_pair's_order": {"agree": 9, "disagree": 1}, "mean_difference": -0.078, "mean_absolute_difference_as_percent_of_the_mean_size": 7.1, "mean_absolute_difference_in_changes_between_members_as_percent_of_their_mean_size": 19.6}, "rev-vdW-DF2 against r²SCAN+rVV10": {"on_each_member's_sign": {"agree": 5, "disagree": 0}, "on_each_pair's_order": {"agree": 9, "disagree": 0, "too_close_to_tell": 1}, "mean_difference": -0.124, "mean_absolute_difference_as_percent_of_the_mean_size": 10.8, "mean_absolute_difference_in_changes_between_members_as_percent_of_their_mean_size": 19.9}}}]}